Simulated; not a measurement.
{"material": "P-3m1 La₂O₂S(01-11) on I4/mmm Nd₂O₂Te(102)", "family": "junctions of semiconductors and insulators", "design": {"substrate": "Nd2O2Te", "film": "La2O2S", "fit": 1}, "method": "One abrupt interface between two stoichiometric slabs in vacuum, at 0 K, with the film strained to the substrate. Indices are on the axes of each space group's standard setting. Each crystal was relaxed beforehand in r²SCAN+rVV10 in VASP. The learned potential PET-MAD ranked its faces and endings, and with D3 chose the arrangement, and but for magnetic metals and some other magnets set the film's thinning and inner displacements and each slab's far face, which DFT holds as they are. r²SCAN+rVV10 in our DFT code (PAW, 480 eV, dipole correction) relaxed up to 6 Å on each side of the interface, and the same atoms of each slab alone, for up to three pairs of endings. The values are those of the pair with the highest work of separation less the cost of its two cuts, which is the potential's less what the bare slabs gain in DFT. Band edges are those of the unstrained bulk crystals in HSE06, plus any spin–orbit shift from r²SCAN in VASP, lined up by the atoms' potentials in each slab's middle, and followed to the interface along any field there.", "check_against_measurements": {"summary": "The valence offsets were compared with published measurements on 103 pairs, whatever face was measured, and the conduction offsets on 40, many of them derived from measured gaps. They were 0.91 and 0.93 eV off (root mean square). Half of the valence offsets were within 0.38 eV, but 19 missed by over 1 eV, and the worst by 3.9 eV. Sorted afterwards, those with a face that is said to be made neutral by a partly filled plane, or with a warning of a field, did no better than predicting no change, and those with a gap of over 6 eV were about 1.2 eV off. The work and the dipole are unchecked. About a fifth of the library was added after this comparison: most of its magnets, ordered alloys and semimetals, every crystal of over 24 atoms, and those with Pr, Nd or a noble gas.", "properties": {"valence offset": {"bar": "missed, with a mean error in a change of 0.92 eV, against a bar of 0.35 and 1.76 for predicting no change", "least_change_taken_as_resolved": "0.95 eV"}, "conduction offset": {"bar": "missed, with a mean error in a change of 0.70 eV, against a bar of 0.35 and 1.42 for predicting no change", "least_change_taken_as_resolved": "0.95 eV"}}}, "warnings": ["The 4f electrons of Nd are held in the core, as for a trivalent atom, by pslibrary's PAW files with an added f projector that was set by agreement with VASP.", "In real Nd₂O₂Te, 4f levels can lie inside this gap, which may then be narrower, and neither code has them.", "Nothing tests how far the two crystals would react in time, or whether this interface could be grown. Other faces, endings or oxygen contents can give very different values."], "substrate": {"formula": "Nd2O2Te", "space_group": "I4/mmm", "lattice_lengths_A": [4.046, 4.046, 12.863], "face": "(102)", "cells_in_the_ending": 1, "outer_planes_before_relaxing": "Nd, O₂Te at 0.6 Å, Nd at 1.2 Å, Nd at 1.7 Å", "on_the_relaxed_bare_face": "each element's outermost atom lies at a depth of 0.0 Å for Nd, 0.3 Å for O and 0.5 Å for Te", "hse06_gap_eV": 2.17, "r2scan_rvv10_gap_without_spin_orbit_coupling_eV": 1.97, "spin_orbit_coupling_included": true, "bare_ionisation_energy_eV": 3.86, "bare_electron_affinity_eV": 1.69}, "film": {"formula": "La2O2S", "space_group": "P-3m1", "lattice_lengths_A": [4.042, 4.042, 6.931], "face": "(01-11)", "cells_in_the_ending": 1, "outer_planes_before_relaxing": "O, LaS at 0.8 Å, La at 1.1 Å, O at 1.8 Å", "on_the_relaxed_bare_face": "each element's outermost atom lies at a depth of 0.0 Å for O, 0.6 Å for La and 0.6 Å for S", "note": "The lattice lengths are the unstrained crystal's, and the bare levels the strained film's.", "hse06_gap_eV": 4.08, "r2scan_rvv10_gap_without_spin_orbit_coupling_eV": 3.34, "spin_orbit_coupling_included": true, "bare_ionisation_energy_eV": 5.7, "bare_electron_affinity_eV": 1.62}, "fit": "2 cells of La₂O₂S(01-11) on 1 of Nd₂O₂Te(102), with [2-1-10] along [010], in 61.5 Å² and 115 atoms; the film is strained by +0.1% and −2.2% in the plane and +0.9% along its normal", "values": {"valence_offset_eV": -2.16, "conduction_offset_eV": -0.25, "work_of_separation_J_per_m2": 0.81, "shortest_distance_across_A": 2.41, "interface_dipole_eV": -0.31, "alignment": "staggered (type II), with the lower conduction edge in La₂O₂S and the higher valence edge in Nd₂O₂Te"}, "standard_errors": {}, "definitions": {"valence_offset_eV": "The film's valence edge less the substrate's.", "conduction_offset_eV": "The film's conduction edge less the substrate's.", "work_of_separation_J_per_m2": "The energy to part the interface into two relaxed slabs, with the film still strained.", "shortest_distance_across_A": "The shortest distance between an atom of the substrate and one of the film.", "interface_dipole_eV": "How far joining raises the film's levels against the substrate's, from where a common vacuum level puts them."}, "search": ["the learned potential PET-MAD, with D3's dispersion, relaxed 32 placings, and has a work of separation of 0.77 J/m² for this one", "Nd₂O₂Te ends, before relaxing and in one cell of its face, in Nd, O₂Te at 0.6 Å, Nd at 1.2 Å, Nd at 1.7 Å", "La₂O₂S ends, before relaxing and in one cell of its face, in O, LaS at 0.8 Å, La at 1.1 Å, O at 1.8 Å", "the potential has no spin, and was given La in place of Nd"], "other_endings": [], "bonding": "shortest distance across 2.41 Å (O–Nd, the film's atom first); contacts within 1.17 times their covalent radii and 0.7 Å of both atoms' shortest: O–Nd 3.3 per nm² at 2.41–2.60 Å, La–O 1.6 per nm² at 2.43 Å, S–Nd 1.6 per nm² at 3.20 Å, La–Te 1.6 per nm² at 3.22 Å", "structure": {"cell_A": [[4.046, 0.0, 0.0], [0.0, 15.196, 0.0], [0.0, 0.0, 50.4]], "symbols": "Nd O O Te Nd Nd O O Te Nd Nd O O Te Nd Nd O O Te Nd Nd O O Te Nd Nd O O Te Nd Nd O O Te Nd Nd O O Te Nd Nd O O Te Nd Nd O O Te Nd Nd O O Te Nd O La S La O O La S La O O La S La O O La S La O O La S La O O La S La O O La S La O O La S La O O La S La O O La S La O O La S La O O La S La O", "substrate_atoms": 55, "positions_from_the_learned_potential_A": [[2.02, 13.28, 6.58], [0.0, 6.83, 7.12], [4.04, 14.24, 6.97], [4.05, 10.63, 7.03], [2.02, 7.83, 7.66], [4.05, 4.76, 8.27], [2.02, 13.44, 8.81], [2.02, 5.81, 8.84], [2.02, 2.06, 8.78], [4.04, 14.52, 9.38], [2.02, 11.34, 9.95], [0.0, 4.8, 10.59], [4.05, 12.42, 10.56], [4.04, 8.58, 10.53], [2.02, 5.82, 11.25], [4.04, 2.68, 11.66], [2.02, 11.34, 12.33], [2.02, 3.74, 12.33], [2.02, 15.14, 12.33], [4.05, 12.32, 12.95], [2.02, 9.28, 13.43], [0.0, 2.66, 14.05], [0.0, 10.26, 14.05], [0.0, 6.46, 14.05], [2.02, 3.65, 14.67], [0.0, 0.6, 15.14], [2.02, 9.18, 15.76], [2.02, 1.59, 15.76], [2.02, 12.98, 15.76], [4.05, 10.17, 16.38], [2.02, 7.12, 16.85], [0.0, 0.51, 17.47], [0.0, 8.11, 17.47], [0.0, 4.31, 17.47], [2.02, 1.5, 18.09], [0.0, 13.64, 18.56], [2.02, 7.03, 19.18], [2.02, 14.63, 19.18], [2.02, 10.83, 19.18], [4.05, 8.05, 19.88], [2.02, 4.99, 20.49], [0.0, 13.62, 20.87], [0.0, 6.01, 21.1], [4.04, 2.28, 21.03], [2.02, 14.68, 21.5], [0.0, 11.45, 21.98], [2.03, 4.95, 23.0], [2.03, 12.54, 22.45], [2.02, 8.7, 22.88], [0.0, 6.06, 23.59], [2.03, 2.88, 24.12], [0.01, 11.75, 24.28], [4.04, 3.9, 24.86], [0.0, 0.13, 24.16], [2.03, 12.65, 24.71], [0.0, 13.2, 43.82], [2.03, 12.12, 43.27], [0.0, 9.82, 43.24], [0.0, 0.05, 42.83], [2.03, 14.22, 42.08], [2.03, 11.6, 40.92], [0.0, 10.53, 40.17], [0.0, 0.73, 39.95], [2.02, 13.7, 39.77], [0.0, 12.63, 39.06], [0.01, 10.06, 37.78], [0.01, 1.39, 37.01], [2.03, 14.37, 36.84], [0.0, 12.16, 36.67], [2.03, 11.08, 35.9], [0.01, 0.92, 34.62], [2.03, 15.04, 33.86], [0.0, 12.83, 33.68], [2.03, 10.62, 33.51], [2.03, 1.94, 32.75], [2.03, 14.61, 31.49], [0.0, 13.55, 30.86], [2.02, 11.27, 30.71], [2.03, 1.55, 30.35], [0.01, 0.46, 29.66], [0.0, 12.95, 28.61], [2.02, 11.86, 28.03], [0.0, 9.81, 27.36], [0.0, 15.06, 27.36], [2.03, 13.86, 26.85], [2.03, 5.6, 43.82], [0.0, 4.53, 43.27], [2.02, 2.23, 43.24], [2.02, 7.65, 42.83], [0.0, 6.62, 42.08], [0.01, 4.0, 40.92], [2.03, 2.93, 40.17], [2.03, 8.32, 39.95], [0.0, 6.11, 39.77], [2.03, 5.03, 39.06], [2.03, 2.47, 37.78], [2.03, 8.99, 37.01], [0.0, 6.77, 36.84], [2.03, 4.56, 36.67], [0.0, 3.49, 35.9], [2.03, 8.52, 34.62], [0.01, 7.44, 33.86], [2.03, 5.23, 33.68], [0.0, 3.02, 33.51], [0.0, 9.54, 32.75], [0.0, 6.96, 31.4], [2.02, 5.9, 30.57], [0.0, 3.73, 30.41], [0.0, 9.04, 30.35], [2.03, 8.01, 29.49], [2.02, 5.5, 28.07], [4.05, 4.43, 27.26], [2.02, 2.16, 27.2], [2.02, 7.62, 27.02], [0.0, 6.58, 26.13]], "relaxed_positions_A": [[2.02, 13.28, 6.58], [0.0, 6.83, 7.12], [4.04, 14.24, 6.97], [4.05, 10.63, 7.03], [2.02, 7.83, 7.66], [4.05, 4.76, 8.27], [2.02, 13.44, 8.81], [2.02, 5.81, 8.84], [2.02, 2.06, 8.78], [4.04, 14.52, 9.38], [2.02, 11.34, 9.95], [0.0, 4.8, 10.59], [4.05, 12.42, 10.56], [4.04, 8.58, 10.53], [2.02, 5.82, 11.25], [4.04, 2.68, 11.66], [2.02, 11.34, 12.33], [2.02, 3.74, 12.33], [2.02, 15.14, 12.33], [4.05, 12.32, 12.95], [2.02, 9.28, 13.43], [0.0, 2.66, 14.05], [0.0, 10.26, 14.05], [0.0, 6.46, 14.05], [2.02, 3.65, 14.67], [0.0, 0.6, 15.14], [2.02, 9.18, 15.76], [2.02, 1.59, 15.76], [2.02, 12.98, 15.76], [4.05, 10.17, 16.38], [2.02, 7.12, 16.85], [0.0, 0.51, 17.47], [0.0, 8.11, 17.47], [0.0, 4.31, 17.47], [2.02, 1.5, 18.09], [0.0, 13.64, 18.56], [2.02, 7.03, 19.18], [2.02, 14.63, 19.18], [2.02, 10.83, 19.18], [4.05, 8.01, 19.83], [2.02, 5.03, 20.44], [0.0, 13.58, 20.85], [0.0, 5.99, 21.05], [4.04, 2.3, 20.97], [2.02, 14.62, 21.43], [0.0, 11.46, 21.97], [2.02, 4.94, 22.91], [2.02, 12.51, 22.37], [2.02, 8.65, 22.79], [0.0, 6.01, 23.45], [2.02, 2.88, 23.97], [0.0, 11.79, 24.3], [4.05, 3.87, 24.75], [0.0, 0.16, 24.03], [2.02, 12.75, 24.58], [0.0, 13.23, 43.74], [2.02, 12.15, 43.19], [-0.0, 9.85, 43.16], [-0.0, 0.08, 42.75], [2.02, 14.24, 42.0], [2.03, 11.63, 40.84], [0.0, 10.56, 40.1], [-0.0, 0.75, 39.87], [2.02, 13.73, 39.69], [-0.0, 12.66, 38.98], [0.0, 10.09, 37.7], [0.0, 1.42, 36.94], [2.02, 14.4, 36.76], [0.0, 12.19, 36.59], [2.02, 11.11, 35.83], [0.0, 0.95, 34.55], [2.03, 15.07, 33.78], [0.0, 12.86, 33.61], [2.02, 10.65, 33.43], [2.02, 1.97, 32.67], [2.02, 14.62, 31.41], [0.0, 13.55, 30.74], [2.02, 11.28, 30.6], [2.02, 1.54, 30.25], [0.0, 0.45, 29.56], [0.0, 12.92, 28.49], [2.02, 11.82, 27.88], [0.0, 9.76, 27.3], [0.0, 15.03, 27.23], [2.02, 13.84, 26.73], [2.02, 5.63, 43.74], [0.0, 4.56, 43.19], [2.02, 2.26, 43.16], [2.02, 7.68, 42.75], [0.0, 6.65, 42.0], [0.0, 4.03, 40.84], [2.02, 2.96, 40.1], [2.02, 8.35, 39.87], [-0.0, 6.14, 39.69], [2.02, 5.06, 38.98], [2.03, 2.5, 37.7], [2.03, 9.02, 36.94], [0.0, 6.8, 36.76], [2.02, 4.59, 36.59], [-0.0, 3.52, 35.83], [2.03, 8.55, 34.55], [0.0, 7.47, 33.78], [2.02, 5.26, 33.61], [0.0, 3.05, 33.43], [-0.0, 9.57, 32.67], [0.0, 6.95, 31.33], [2.02, 5.9, 30.47], [0.0, 3.72, 30.33], [0.0, 9.03, 30.25], [2.02, 8.0, 29.42], [2.02, 5.49, 27.96], [4.05, 4.4, 27.12], [2.02, 2.14, 27.09], [2.02, 7.59, 26.87], [0.0, 6.55, 26.0]], "largest_force_eV_per_A": 0.04}, "run_times": ["structure search with the learned potential PET-MAD and D3 (115 atoms): 213 s on 16 vCPUs (Intel Xeon).", "r²SCAN+rVV10 potentials and edges of a bulk crystal in our DFT code, 2 runs (5 atoms): 5 to 9 s each on 16 vCPUs (AMD EPYC, Intel Xeon).", "HSE06 band edges of a bulk crystal in our DFT code (5 atoms): 28 s on 16 vCPUs (AMD EPYC).", "HSE06 band edges of a bulk crystal in our DFT code (5 atoms): 8 s on 16 vCPUs (AMD EPYC).", "r²SCAN+rVV10 relaxation of a slab in our DFT code, 3 runs (55 to 115 atoms): 75 to 560 s each on 16 vCPUs (Intel Xeon).", "r²SCAN+rVV10 single point of a slab in our DFT code, 3 runs (55 to 115 atoms): 41 to 498 s each on 16 vCPUs (Intel Xeon)."]}